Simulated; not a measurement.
{"formula": "Ra2PtCmO6", "space_group": "Fm-3m", "property": "Bader charges", "method": {"name": "r²SCAN, with Bader's analysis of the density", "program": "our DFT code", "known_error": "In our tests on over 100 crystals, our DFT code's and VASP's mean charges of an element differed by 0.01 e in the median, and by about 0.3 e at most, in perchlorates, where our DFT code's match a calculation with all the electrons."}, "notes": ["A Bader charge is not an oxidation state: in a salt it's usually smaller, and in an alloy it also counts how the atoms share the space.", "Our own script averages the atoms' charges, and gives any maximum of the density on a bond between two like atoms of a non-metal or metalloid to those atoms.", "Electrons between the atoms, as in an electride, count as an atom's unless the density has a maximum there.", "The values leave out spin–orbit coupling.", "The remaining notes are on the crystal's structure and ground state.", "Nearly all the compounds of Cm and Ra from which the hull is built are copies of like elements' compounds, so a missing competing phase is likelier than usual.", "Without a U, r²SCAN can turn an insulating oxide or halide with moments into a metal.", "r²SCAN can choose the wrong magnetic order in a metal."], "values": {"mean_charges_e": {"Ra": 1.62, "Pt": 1.72, "Cm": 2.13, "O": -1.18}, "mean_basin_volumes_Å3": {"Ra": 25.3, "Pt": 11.9, "Cm": 15.5, "O": 12.9}}, "structure": {"cell": {"a": 8.531}, "sites": [["Ra", "8c", 0.25, 0.25, 0.25], ["Pt", "4a", 0, 0, 0], ["Cm", "4b", 0.5, 0.5, 0.5], ["O", "24e", 0.2354, 0, 0]], "relaxed_in": "r²SCAN", "starting_structure": "a guess, made by putting other elements into another crystal's structure, with its cell estimated from like compounds, by learned potentials and a fit to DFT's volumes"}, "ground_state": {"method": "r²SCAN", "program": "our DFT code", "energy_above_hull_meV_per_atom": 0, "magnetic_order": "ferromagnetic"}, "run_times": {"this_property": ["Our DFT code, r²SCAN single point with Bader charges (10 atoms, 8×8×8 k-mesh, spin-polarised): 60 s on 4 vCPUs (Intel Xeon)."]}}